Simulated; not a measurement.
{"formula": "KRhP4O12", "space_group": "C2/m", "property": "Bader charges", "method": {"name": "r²SCAN, with Bader's analysis of the density", "program": "our DFT code", "known_error": "In our tests on over 100 crystals, our DFT code's and VASP's mean charges of an element differed by 0.01 e in the median, and by about 0.3 e at most, in perchlorates, where our DFT code's match a calculation with all the electrons."}, "notes": ["Sites are numbered by element in the order of the structure's list, and are given only where an element's atoms differ by 0.05 e or more.", "A Bader charge is not an oxidation state: in a salt it's usually smaller, and in an alloy it also counts how the atoms share the space.", "Our own script averages the atoms' charges, and gives any maximum of the density on a bond between two like atoms of a non-metal or metalloid to those atoms.", "The remaining notes are on the crystal's structure and ground state.", "In our tests on compounds of Rh, Ir, Pd, Pt or Au with oxygen or a halogen, the gap in r²SCAN was typically 30 to 50% narrower than HSE06's, which may itself be too wide."], "values": {"mean_charges_e": {"K": 0.91, "Rh": 1.57, "P": 3.87, "O": -1.5}, "charges_of_unlike_sites_e": {"O1": -1.59, "O2": -1.59, "O3": -1.53, "O4": -1.6, "O5": -1.43, "O6": -1.41, "O7": -1.43}, "mean_basin_volumes_Å3": {"K": 20.4, "Rh": 11.7, "P": 2.9, "O": 16.1}}, "structure": {"cell": {"a": 17.049, "b": 12.336, "c": 5.122, "beta": 101.88}, "sites": [["K", "4i", 0.0912, 0, 0.7425], ["Rh", "4e", 0.25, 0.25, 0], ["P", "8j", 0.0774, 0.2219, 0.1622], ["P", "8j", 0.1906, 0.3806, 0.4697], ["O", "4g", 0, 0.2847, 0], ["O", "4i", 0.3391, 0, 0.6182], ["O", "8j", 0.0544, 0.1242, 0.292], ["O", "8j", 0.1106, 0.3155, 0.3756], ["O", "8j", 0.1343, 0.2089, 0.9737], ["O", "8j", 0.2146, 0.3812, 0.7681], ["O", "8j", 0.2452, 0.1533, 0.6759]], "relaxed_in": "r²SCAN", "starting_structure": "a guess, made by putting other elements into another crystal's structure, and relaxing or resizing it with learned potentials"}, "ground_state": {"method": "r²SCAN", "program": "our DFT code", "energy_above_hull_meV_per_atom": 0, "magnetic_order": "none"}, "notes_on_the_results": {"notes": ["The basins leave out 10% of the cell, where the density is under 0.001 electrons per bohr³."]}, "run_times": {"this_property": ["Our DFT code, r²SCAN single point with Bader charges (36 atoms, 81 k-points): 48 s on 16 vCPUs (Intel Xeon)."]}}